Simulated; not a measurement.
{"material": "P-62m Pt₂Ge(10-10) on R-3m BaNiF₆(10-10)", "family": "metals on semiconductors and insulators", "design": {"substrate": "BaNiF6", "film": "Pt2Ge", "fit": 1}, "method": "One abrupt interface between two stoichiometric slabs in vacuum, at 0 K, with the film strained to the substrate. Indices are on the axes of each space group's standard setting. Each crystal was relaxed beforehand in r²SCAN+rVV10 in VASP. The learned potential PET-MAD ranked its faces and endings, and with D3 chose the arrangement, and but for magnetic metals and some other magnets set the film's thinning and inner displacements and each slab's far face, which DFT holds as they are. r²SCAN+rVV10 in our DFT code (PAW, 480 eV, dipole correction) relaxed up to 6 Å on each side of the interface, and the same atoms of each slab alone, for up to three pairs of endings. The values are those of the pair with the highest work of separation less the cost of its two cuts, which is the potential's less what the bare slabs gain in DFT. Band edges are those of the unstrained bulk crystals in HSE06, plus any spin–orbit shift from r²SCAN in VASP, lined up by the atoms' potentials in each slab's middle, and followed to the interface along any field there.", "check_against_measurements": {"summary": "The barriers were compared with published measurements on 249 pairs, whatever face was measured and with a pair's two barriers related by its measured gap, and were 0.45 eV off for electrons and 0.53 for holes (root mean square), with the largest misses on wide gaps. Their differences between two substrates under one metal beat predicting none, though for electrons only narrowly without the gaps of over 5 eV, but those between two metals on one substrate didn't: they were 0.44 eV off against 0.38, though 70% of those measured at 0.2 eV or more had the right sign. The works were compared with those of 62 pairs, mostly from liquid drops on ceramics or glass and then raised by 28% (the median by which the solid metals' calculated surface energies exceed their liquids' measured surface tensions), and were 0.76 J/m² too high on average, most of all on nitrides, SiC and diamond, and their differences were worse than predicting none (1.04 against 0.54 J/m²). The dipole is unchecked. Where two metals' barriers were calculated to differ by 0.65 eV or more, the measured difference was typically a third of that, so a ranking of metals is the calculation's, and may not hold in real contacts. The 25 electron barriers that were calculated at 0.6 eV or less, with 1.5 eV or more for holes, were 0.5 eV too low on average. About a fifth of the library was added after this comparison: most of its magnets, ordered alloys and semimetals, every crystal of over 24 atoms, and those with Pr, Nd or a noble gas. Eleven electron barriers with those metals, seven of them Cr's, were then 0.77 eV off, or 0.43 without Cr on BN, which was 2.2 eV too low. Three more were stopped unfinished.", "properties": {"electron barrier": {"bar": "missed, with an error in a change of substrate of 0.63 eV, against a bar of 0.40 and 1.31 for predicting no change", "least_change_taken_as_resolved": "0.65 eV"}, "hole barrier": {"bar": "missed, with an error in a change of substrate of 0.80 eV, against a bar of 0.40 and 1.71 for predicting no change", "least_change_taken_as_resolved": "0.8 eV"}}, "failed": {"a barrier's change between two metals on one substrate": "an error of 0.44 eV, against a bar of 0.40 and 0.38 for predicting no change", "work of separation": "an error in a change of 1.04 J/m², against a bar of 0.45 and 0.54 for predicting no change"}}, "known_limit": "Against measurements of liquid metals on crystals with a gap, this method's works of separation did worse than predicting no change. They are those of ideal, clean faces, and can be many times the measured ones, above all on diamond, SiC and nitrides.", "warnings": ["Nothing tests how far the two crystals would react in time, or whether this interface could be grown. Other faces, endings or oxygen contents can give very different values."], "caution": "Some of these results are doubtful; see the notes after them.", "substrate": {"formula": "BaNiF6", "space_group": "R-3m", "lattice_lengths_A": [7.248, 7.248, 6.913], "face": "(10-10)", "cells_in_the_ending": 1, "outer_planes_before_relaxing": "F, F₂ at 0.7 Å, BaNi at 1.4 Å, F₃ at 2.1 Å (the cut goes through a plane of F₃, and leaves it partly filled, with F)", "on_the_relaxed_bare_face": "each element's outermost atom lies at a depth of 0.0 Å for F, 1.4 Å for Ni and 1.5 Å for Ba", "hse06_gap_eV": 3.98, "r2scan_rvv10_gap_without_spin_orbit_coupling_eV": 2.13, "spin_orbit_coupling_included": true, "bare_ionisation_energy_eV": 10.65, "bare_electron_affinity_eV": 6.67}, "film": {"formula": "Pt2Ge", "space_group": "P-62m", "lattice_lengths_A": [6.712, 6.712, 3.548], "face": "(10-10)", "cells_in_the_ending": 1, "outer_planes_before_relaxing": "PtGe, Pt at 0.6 Å, Pt₂Ge at 2.2 Å", "on_the_relaxed_bare_face": "each element's outermost atom lies at a depth of 0.0 Å for Pt and 0.1 Å for Ge", "note": "The lattice lengths are the unstrained crystal's, and the bare levels the strained film's.", "bare_work_function_eV": 5.05}, "fit": "2 cells of Pt₂Ge(10-10) on 1 of BaNiF₆(10-10), with [1-210] along [0001], in 50.1 Å² and 108 atoms; the film is strained by +3.0% and +2.1% in the plane and −4.2% along its normal", "values": {"electron_barrier_eV": 0.49, "hole_barrier_eV": 3.49, "work_of_separation_J_per_m2": 0.98, "shortest_distance_across_A": 1.83, "interface_dipole_eV": -2.12}, "standard_errors": {"electron_barrier_eV": 0.2, "hole_barrier_eV": 0.2, "interface_dipole_eV": 0.2}, "definitions": {"electron_barrier_eV": "The substrate's conduction edge less the Fermi level.", "hole_barrier_eV": "The Fermi level less the substrate's valence edge.", "work_of_separation_J_per_m2": "The energy to part the interface into two relaxed slabs, with the film still strained.", "shortest_distance_across_A": "The shortest distance between an atom of the substrate and one of the film.", "interface_dipole_eV": "How far joining raises the film's levels against the substrate's, from where a common vacuum level puts them.", "standard_errors": "Rough allowances for tied endings, a field in a slab, charge in r²SCAN's bands or a semimetal's gap on the k-mesh. They aren't statistical, and leave out the method's own error."}, "search": ["the learned potential PET-MAD, with D3's dispersion, relaxed 32 placings, and has a work of separation of 1.25 J/m² for this one", "BaNiF₆ ends, before relaxing and in one cell of its face, in F, F₂ at 0.7 Å, BaNi at 1.4 Å, F₃ at 2.1 Å (the cut goes through a plane of F₃, and leaves it partly filled, with F)", "Pt₂Ge ends, before relaxing and in one cell of its face, in PtGe, Pt at 0.6 Å, Pt₂Ge at 2.2 Å"], "other_endings": [], "bonding": "shortest distance across 1.83 Å (Ge–F, the film's atom first); contacts within 1.17 times their covalent radii and 0.7 Å of both atoms' shortest: Ge–F 4.0 per nm² at 1.83–1.91 Å, Pt–F 2.0 per nm² at 2.20 Å", "structure": {"cell_A": [[6.913, 0.0, 0.0], [0.0, 7.248, 0.0], [0.0, 0.0, 44.8]], "symbols": "F F F Ba Ni F F F F F F Ba Ni F F F F F F Ba Ni F F F F F F Ba Ni F F F F F F Ba Ni F F F F F F Ba Ni F F F F F F Ba Ni F F F F F F Ba Ni F F F F F F Ba Ni F F F Pt Ge Pt Pt Pt Ge Pt Ge Pt Pt Ge Pt Pt Pt Ge Pt Ge Pt Pt Ge Pt Pt Pt Ge Pt Ge Pt Pt Ge Pt Pt Pt Ge Pt Ge Pt", "substrate_atoms": 72, "positions_from_the_learned_potential_A": [[4.55, 0.0, 6.95], [6.7, 1.22, 7.64], [6.72, 6.04, 7.64], [2.16, 0.0, 8.52], [5.65, 0.0, 8.34], [0.1, 3.63, 9.09], [4.6, 5.97, 9.05], [4.59, 1.27, 9.06], [2.23, 4.85, 9.7], [2.23, 2.41, 9.7], [6.69, 0.0, 9.81], [4.68, 3.63, 10.52], [1.19, 3.62, 10.47], [2.38, 7.25, 11.22], [0.16, 2.38, 11.22], [0.16, 4.86, 11.23], [4.5, 1.24, 11.91], [4.51, 6.01, 11.91], [2.29, 3.62, 11.89], [6.9, 0.0, 12.63], [3.45, 0.0, 12.64], [4.7, 3.62, 13.3], [2.4, 6.01, 13.36], [2.4, 1.24, 13.36], [6.82, 4.86, 14.02], [6.82, 2.39, 14.02], [4.52, 7.25, 14.07], [2.3, 3.62, 14.73], [5.76, 3.62, 14.73], [0.09, 7.25, 15.4], [4.7, 2.39, 15.45], [4.7, 4.86, 15.45], [2.21, 1.24, 16.11], [2.21, 6.01, 16.11], [6.82, 3.62, 16.16], [4.61, 7.25, 16.83], [1.15, 7.25, 16.83], [2.4, 3.62, 17.49], [0.09, 6.01, 17.54], [0.09, 1.24, 17.54], [4.52, 4.86, 18.2], [4.52, 2.39, 18.2], [2.21, 7.25, 18.25], [6.91, 3.62, 18.92], [3.46, 3.62, 18.92], [4.7, 7.25, 19.58], [2.4, 2.39, 19.63], [2.4, 4.86, 19.63], [6.82, 1.24, 20.29], [6.82, 6.01, 20.29], [4.52, 3.62, 20.35], [2.32, 0.0, 20.92], [5.77, 0.0, 21.0], [0.06, 3.53, 21.85], [4.72, 6.03, 21.79], [4.71, 1.23, 21.76], [2.14, 4.83, 22.47], [2.17, 2.32, 22.61], [6.87, 0.01, 22.41], [4.54, 3.64, 23.03], [1.13, 3.61, 23.28], [2.4, 7.15, 24.02], [0.07, 2.42, 24.12], [0.05, 4.85, 23.98], [4.49, 1.3, 24.65], [4.58, 5.75, 24.84], [2.22, 3.72, 24.69], [6.82, 7.22, 24.91], [3.5, 7.23, 25.39], [2.27, 6.12, 26.42], [2.0, 1.47, 26.24], [4.67, 0.05, 26.81], [6.73, 4.1, 37.84], [4.93, 5.92, 37.85], [2.3, 5.92, 37.5], [4.17, 4.1, 36.2], [6.52, 5.91, 35.75], [1.55, 4.11, 36.02], [2.54, 5.92, 34.44], [4.9, 5.93, 34.04], [0.45, 4.11, 33.71], [3.85, 4.16, 32.6], [1.79, 6.25, 32.12], [6.1, 6.04, 31.86], [1.18, 4.24, 30.91], [3.57, 6.09, 30.26], [5.19, 4.14, 30.41], [6.7, 5.55, 28.9], [2.11, 5.58, 28.23], [3.73, 3.81, 28.4], [6.73, 0.48, 37.84], [4.93, 2.29, 37.85], [2.3, 2.29, 37.5], [4.17, 0.48, 36.2], [6.52, 2.29, 35.75], [1.55, 0.48, 36.02], [2.54, 2.29, 34.44], [4.9, 2.31, 34.04], [0.45, 0.48, 33.71], [3.87, 0.45, 32.59], [1.45, 2.24, 32.29], [5.93, 2.18, 31.8], [1.52, 0.52, 29.3], [3.17, 2.29, 30.65], [6.05, 0.44, 29.98], [6.64, 2.68, 28.94], [1.85, 2.44, 27.77], [4.19, 1.08, 28.64]], "relaxed_positions_A": [[4.55, 0.0, 6.95], [6.7, 1.22, 7.64], [6.72, 6.04, 7.64], [2.16, 0.0, 8.52], [5.65, 0.0, 8.34], [0.1, 3.63, 9.09], [4.6, 5.97, 9.05], [4.59, 1.27, 9.06], [2.23, 4.85, 9.7], [2.23, 2.41, 9.7], [6.69, 0.0, 9.81], [4.68, 3.63, 10.52], [1.19, 3.62, 10.47], [2.38, 7.25, 11.22], [0.16, 2.38, 11.22], [0.16, 4.86, 11.23], [4.5, 1.24, 11.91], [4.51, 6.01, 11.91], [2.29, 3.62, 11.89], [6.9, 0.0, 12.63], [3.45, 0.0, 12.64], [4.7, 3.62, 13.3], [2.4, 6.01, 13.36], [2.4, 1.24, 13.36], [6.82, 4.86, 14.02], [6.82, 2.39, 14.02], [4.52, 7.25, 14.07], [2.3, 3.62, 14.73], [5.76, 3.62, 14.73], [0.09, 7.25, 15.4], [4.7, 2.39, 15.45], [4.7, 4.86, 15.45], [2.21, 1.24, 16.11], [2.21, 6.01, 16.11], [6.82, 3.62, 16.16], [4.61, 7.25, 16.83], [1.15, 7.25, 16.83], [2.4, 3.62, 17.49], [0.09, 6.01, 17.54], [0.09, 1.24, 17.54], [4.52, 4.86, 18.2], [4.52, 2.39, 18.2], [2.21, 7.25, 18.25], [6.91, 3.62, 18.92], [3.46, 3.62, 18.92], [4.7, 7.25, 19.58], [2.4, 2.39, 19.63], [2.4, 4.86, 19.63], [6.82, 1.24, 20.29], [6.82, 6.01, 20.29], [4.52, 3.62, 20.35], [2.32, 0.01, 21.01], [5.76, 0.0, 21.0], [0.08, 3.57, 21.82], [4.71, 6.02, 21.76], [4.71, 1.24, 21.75], [2.18, 4.85, 22.44], [2.2, 2.35, 22.53], [6.86, 0.01, 22.43], [4.58, 3.64, 23.09], [1.16, 3.63, 23.23], [2.37, 7.21, 24.0], [0.1, 2.42, 24.05], [0.08, 4.86, 23.96], [4.51, 1.32, 24.64], [4.62, 5.76, 24.73], [2.24, 3.71, 24.63], [6.83, 7.23, 24.96], [3.51, 7.24, 25.36], [2.29, 6.1, 26.37], [2.04, 1.54, 26.27], [4.67, -0.01, 26.77], [6.73, 4.11, 37.81], [4.93, 5.92, 37.82], [2.3, 5.92, 37.47], [4.17, 4.11, 36.17], [6.52, 5.92, 35.71], [1.55, 4.11, 35.99], [2.54, 5.92, 34.41], [4.9, 5.94, 34.01], [0.45, 4.12, 33.68], [3.9, 4.14, 32.53], [1.76, 6.14, 32.09], [6.06, 6.12, 31.81], [0.96, 4.17, 30.91], [3.5, 6.03, 30.25], [5.24, 4.12, 30.41], [6.69, 5.51, 28.81], [2.12, 5.51, 28.18], [3.9, 3.81, 28.31], [6.73, 0.48, 37.81], [4.93, 2.3, 37.82], [2.3, 2.3, 37.47], [4.17, 0.49, 36.17], [6.52, 2.3, 35.71], [1.55, 0.49, 35.99], [2.54, 2.3, 34.41], [4.9, 2.31, 34.01], [0.45, 0.49, 33.68], [3.79, 0.48, 32.47], [1.49, 2.19, 32.26], [5.95, 2.14, 31.79], [1.53, 0.47, 29.21], [3.03, 2.37, 30.49], [6.1, 0.46, 29.92], [6.54, 2.68, 28.77], [1.87, 2.5, 27.83], [4.18, 1.02, 28.66]], "largest_force_eV_per_A": 0.046}, "notes_on_the_results": {"warnings": ["BaNiF₆'s bare levels, and so the dipole, are those of its partly filled plane, and may be far from a real surface's. So may the line-up, where the crystals hardly bond.", "The Fermi level has reached r²SCAN's own conduction band, whose carriers hold it back, so the barriers are less sure. The edges are read just behind the relaxed atoms.", "The joined cell has rearranged, moving an atom of Pt in Pt₂Ge by 1.3 Å, and another search could end elsewhere.", "The crystals have begun to react or mix, and the values include that. These atoms have lost at least half of their shortest bonds to their own crystal, and are bonded to the other: 1 F of BaNiF₆ (from Ni to Ge).", "In the joined cell, through much of the slab of Pt₂Ge, some distances between neighbours have changed by about 0.4 Å beyond any strain, so it may no longer have the structure that is named."]}, "run_times": ["structure search with the learned potential PET-MAD and D3 (108 atoms): 491 s on 16 vCPUs (AMD EPYC).", "r²SCAN+rVV10 potentials and edges of a bulk crystal in our DFT code (8 atoms): 6 s on 16 vCPUs (AMD EPYC).", "HSE06 band edges of a bulk crystal in our DFT code (8 atoms): 9 s on 16 vCPUs (AMD EPYC).", "r²SCAN+rVV10 relaxation of a slab in our DFT code, 3 runs (36 to 108 atoms): 40 to 246 s each on 16 vCPUs (Intel Xeon).", "r²SCAN+rVV10 single point of a slab in our DFT code, 3 runs (36 to 108 atoms): 57 to 786 s each on 16 vCPUs (Intel Xeon)."]}